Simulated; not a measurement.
{"material": "I4/mcm CuAl₂(211) on I4₁/amd SrCu₂O₂(100)", "family": "metals on semiconductors and insulators", "design": {"substrate": "SrCu2O2", "film": "CuAl2", "fit": 1}, "method": "One abrupt interface between two stoichiometric slabs in vacuum, at 0 K, with the film strained to the substrate. Indices are on the axes of each space group's standard setting. Each crystal was relaxed beforehand in r²SCAN+rVV10 in VASP. The learned potential PET-MAD ranked its faces and endings, and with D3 chose the arrangement, and but for magnetic metals and some other magnets set the film's thinning and inner displacements and each slab's far face, which DFT holds as they are. r²SCAN+rVV10 in our DFT code (PAW, 480 eV, dipole correction) relaxed up to 6 Å on each side of the interface, and the same atoms of each slab alone, for up to three pairs of endings. The values are those of the pair with the highest work of separation less the cost of its two cuts, which is the potential's less what the bare slabs gain in DFT. Band edges are those of the unstrained bulk crystals in HSE06, plus any spin–orbit shift from r²SCAN in VASP, lined up by the atoms' potentials in each slab's middle, and followed to the interface along any field there.", "check_against_measurements": {"summary": "The barriers were compared with published measurements on 249 pairs, whatever face was measured and with a pair's two barriers related by its measured gap, and were 0.45 eV off for electrons and 0.53 for holes (root mean square), with the largest misses on wide gaps. Their differences between two substrates under one metal beat predicting none, though for electrons only narrowly without the gaps of over 5 eV, but those between two metals on one substrate didn't: they were 0.44 eV off against 0.38, though 70% of those measured at 0.2 eV or more had the right sign. The works were compared with those of 62 pairs, mostly from liquid drops on ceramics or glass and then raised by 28% (the median by which the solid metals' calculated surface energies exceed their liquids' measured surface tensions), and were 0.76 J/m² too high on average, most of all on nitrides, SiC and diamond, and their differences were worse than predicting none (1.04 against 0.54 J/m²). The dipole is unchecked. Where two metals' barriers were calculated to differ by 0.65 eV or more, the measured difference was typically a third of that, so a ranking of metals is the calculation's, and may not hold in real contacts. The 25 electron barriers that were calculated at 0.6 eV or less, with 1.5 eV or more for holes, were 0.5 eV too low on average. About a fifth of the library was added after this comparison: most of its magnets, ordered alloys and semimetals, every crystal of over 24 atoms, and those with Pr, Nd or a noble gas. Eleven electron barriers with those metals, seven of them Cr's, were then 0.77 eV off, or 0.43 without Cr on BN, which was 2.2 eV too low. Three more were stopped unfinished.", "properties": {"electron barrier": {"bar": "missed, with an error in a change of substrate of 0.63 eV, against a bar of 0.40 and 1.31 for predicting no change", "least_change_taken_as_resolved": "0.65 eV"}, "hole barrier": {"bar": "missed, with an error in a change of substrate of 0.80 eV, against a bar of 0.40 and 1.71 for predicting no change", "least_change_taken_as_resolved": "0.8 eV"}}, "failed": {"a barrier's change between two metals on one substrate": "an error of 0.44 eV, against a bar of 0.40 and 0.38 for predicting no change", "work of separation": "an error in a change of 1.04 J/m², against a bar of 0.45 and 0.54 for predicting no change"}}, "known_limit": "Against measurements of liquid metals on crystals with a gap, this method's works of separation did worse than predicting no change. They are those of ideal, clean faces, and can be many times the measured ones, above all on diamond, SiC and nitrides. Our DFT code often warns that a k-mesh, which is shifted off Γ, lacks the crystal's symmetry. For 107 bulk crystals with that warning, the HSE06 gaps were within 0.1 eV of VASP's. Its effect on the slabs is untested.", "warnings": ["Nothing tests how far the two crystals would react in time, or whether this interface could be grown. Other faces, endings or oxygen contents can give very different values."], "caution": "Some of these results are doubtful; see the notes after them.", "substrate": {"formula": "SrCu2O2", "space_group": "I4_1/amd", "lattice_lengths_A": [5.418, 5.418, 9.833], "face": "(100)", "cells_in_the_ending": 1, "outer_planes_before_relaxing": "Cu, Sr₂Cu₂O₄ at 1.4 Å, Cu₂ at 2.7 Å (the cut goes through a plane of Cu₂, and leaves it partly filled, with Cu)", "on_the_relaxed_bare_face": "each element's outermost atom lies at a depth of 0.0 Å for Cu, 0.4 Å for O and 0.5 Å for Sr", "hse06_gap_eV": 3.09, "r2scan_rvv10_gap_without_spin_orbit_coupling_eV": 2.03, "spin_orbit_coupling_included": true, "bare_ionisation_energy_eV": 4.73, "bare_electron_affinity_eV": 1.64}, "film": {"formula": "CuAl2", "space_group": "I4/mcm", "lattice_lengths_A": [5.99, 5.99, 4.791], "face": "(211)", "cells_in_the_ending": 1, "outer_planes_before_relaxing": "CuAl, Al₂ at 0.6 Å, CuAl at 1.1 Å, CuAl at 2.4 Å", "on_the_relaxed_bare_face": "each element's outermost atom lies at a depth of 0.0 Å for Cu and 0.3 Å for Al", "note": "The lattice lengths are the unstrained crystal's, and the bare levels the strained film's.", "bare_work_function_eV": 4.26}, "fit": "3 cells of CuAl₂(211) on 2 of SrCu₂O₂(100), with [1-31] along [001], in 106.6 Å² and 230 atoms; the film is strained by +1.6% and −4.9% in the plane and +2.4% along its normal", "values": {"electron_barrier_eV": 1.52, "hole_barrier_eV": 1.57, "work_of_separation_J_per_m2": 2.18, "shortest_distance_across_A": 1.71, "interface_dipole_eV": 1.1}, "standard_errors": {}, "definitions": {"electron_barrier_eV": "The substrate's conduction edge less the Fermi level.", "hole_barrier_eV": "The Fermi level less the substrate's valence edge.", "work_of_separation_J_per_m2": "The energy to part the interface into two relaxed slabs, with the film still strained.", "shortest_distance_across_A": "The shortest distance between an atom of the substrate and one of the film.", "interface_dipole_eV": "How far joining raises the film's levels against the substrate's, from where a common vacuum level puts them."}, "search": ["the learned potential PET-MAD, with D3's dispersion, relaxed 32 placings, and has a work of separation of 2.31 J/m² for this one", "SrCu₂O₂ ends, before relaxing and in one cell of its face, in Cu, Sr₂Cu₂O₄ at 1.4 Å, Cu₂ at 2.7 Å (the cut goes through a plane of Cu₂, and leaves it partly filled, with Cu)", "CuAl₂ ends, before relaxing and in one cell of its face, in CuAl, Al₂ at 0.6 Å, CuAl at 1.1 Å, CuAl at 2.4 Å"], "other_endings": [], "bonding": "shortest distance across 1.71 Å (Al–O, the film's atom first); contacts within 1.17 times their covalent radii and 0.7 Å of both atoms' shortest: Al–O 4.7 per nm² at 1.71–1.79 Å, Al–Cu 10.3 per nm² at 2.39–2.54 Å, Cu–Cu 9.4 per nm² at 2.42–2.64 Å, Cu–Sr 0.9 per nm² at 3.25 Å, Al–Sr 0.9 per nm² at 3.35 Å", "structure": {"cell_A": [[0.0, 9.833, 0.0], [-10.836, 0.0, 0.0], [0.0, 0.0, 43.2]], "symbols": "Cu Sr Sr Cu Cu O O O O Cu Cu Sr Sr Cu Cu O O O O Cu Cu Sr Sr Cu Cu O O O O Cu Cu Sr Sr Cu Cu O O O O Cu Cu Sr Sr Cu Cu O O O O Cu Cu Sr Sr Cu Cu O O O O Cu Cu Sr Sr Cu Cu O O O O Cu Cu Sr Sr Cu Cu O O O O Cu Cu Sr Sr Cu Cu O O O O Cu Cu Sr Sr Cu Cu O O O O Cu Cu Sr Sr Cu Cu O O O O Cu Cu Sr Sr Cu Cu O O O O Cu Cu Sr Sr Cu Cu O O O O Cu Cu Sr Sr Cu Cu O O O O Cu Cu Al Al Al Al Cu Cu Al Al Al Al Cu Cu Al Al Al Al Cu Cu Al Al Al Al Cu Cu Al Al Al Al Cu Cu Al Al Al Al Cu Cu Al Al Al Al Cu Cu Al Al Al Al Cu Cu Al Al Al Al Cu Cu Al Al Al Al Cu Cu Al Al Al Al Cu Cu Al Al Al Al Cu Cu Al Al Al Al Cu Cu Al Al Al Al Cu Cu Al Al Al Al Cu", "substrate_atoms": 140, "positions_from_the_learned_potential_A": [[-5.42, 0.55, 6.8], [-2.71, 2.34, 7.39], [-5.42, 4.89, 7.36], [-4.05, 8.48, 7.33], [-1.37, 8.47, 7.33], [-5.42, 2.39, 7.26], [-2.71, 4.7, 7.4], [-2.71, 9.7, 7.51], [-0.0, 7.28, 7.5], [-2.71, 5.97, 8.67], [-10.84, 1.54, 8.97], [-5.42, 7.35, 10.05], [-2.71, 9.76, 10.08], [-1.36, 3.64, 10.05], [-4.06, 3.64, 10.05], [-2.71, 7.28, 10.0], [-0.0, 0.03, 10.1], [-5.42, 4.89, 10.09], [-2.71, 2.39, 10.06], [-10.84, 1.19, 11.49], [-2.71, 6.1, 11.4], [-2.71, 2.46, 12.79], [-0.0, 4.92, 12.79], [-4.06, 8.6, 12.79], [-1.35, 8.6, 12.79], [-5.42, 2.47, 12.79], [-2.71, 4.9, 12.79], [-2.71, 0.01, 12.79], [-0.0, 7.36, 12.79], [-2.71, 6.15, 14.15], [-5.42, 1.23, 14.15], [-5.42, 7.37, 15.5], [-2.71, 0.0, 15.5], [-1.35, 3.69, 15.5], [-4.06, 3.69, 15.5], [-2.71, 7.39, 15.5], [-0.0, 9.82, 15.5], [-5.42, 4.93, 15.5], [-2.71, 2.44, 15.5], [-5.42, 1.23, 16.86], [-2.71, 6.15, 16.86], [-2.71, 2.46, 18.21], [-5.42, 4.92, 18.21], [-4.06, 8.6, 18.21], [-1.35, 8.6, 18.21], [-5.42, 2.47, 18.21], [-2.71, 4.9, 18.21], [-2.71, 0.01, 18.21], [-0.0, 7.36, 18.21], [-2.66, 6.04, 19.66], [-5.45, 1.19, 19.52], [-5.37, 7.37, 20.85], [-2.77, 9.75, 20.92], [-1.36, 3.7, 20.89], [-4.04, 3.7, 20.87], [-2.57, 7.28, 21.01], [-0.12, 0.02, 20.96], [-5.41, 4.91, 20.84], [-2.69, 2.43, 20.86], [-5.45, 1.28, 22.15], [-2.73, 6.22, 22.58], [-2.67, 2.43, 23.45], [-5.32, 5.04, 23.5], [-3.02, 0.28, 25.62], [-1.4, 9.06, 23.8], [-5.32, 2.6, 23.39], [-2.72, 4.88, 24.01], [-3.15, 9.77, 23.45], [-0.31, 7.43, 23.64], [-5.45, 1.19, 24.73], [-0.0, 0.55, 6.8], [-8.13, 2.34, 7.39], [-10.84, 4.89, 7.36], [-9.47, 8.48, 7.33], [-6.79, 8.47, 7.33], [-0.0, 2.39, 7.26], [-8.13, 4.7, 7.4], [-8.13, 9.7, 7.51], [-5.42, 7.28, 7.5], [-8.13, 5.97, 8.67], [-5.42, 1.54, 8.97], [-0.0, 7.35, 10.05], [-8.13, 9.76, 10.08], [-6.77, 3.64, 10.05], [-9.48, 3.64, 10.05], [-8.12, 7.28, 10.0], [-5.42, 0.03, 10.1], [-10.84, 4.89, 10.09], [-8.13, 2.39, 10.06], [-5.42, 1.19, 11.49], [-8.13, 6.1, 11.4], [-8.13, 2.46, 12.79], [-5.42, 4.92, 12.79], [-9.48, 8.6, 12.79], [-6.77, 8.6, 12.79], [-10.84, 2.47, 12.79], [-8.13, 4.9, 12.79], [-8.13, 0.01, 12.79], [-5.42, 7.36, 12.79], [-8.13, 6.15, 14.15], [0.0, 1.23, 14.15], [0.0, 7.37, 15.5], [-8.13, 0.0, 15.5], [-6.77, 3.69, 15.5], [-9.48, 3.69, 15.5], [-8.13, 7.39, 15.5], [-5.42, 9.82, 15.5], [-10.84, 4.93, 15.5], [-8.13, 2.44, 15.5], [0.0, 1.23, 16.86], [-8.13, 6.15, 16.86], [-8.13, 2.46, 18.21], [0.0, 4.92, 18.21], [-9.48, 8.6, 18.21], [-6.77, 8.6, 18.21], [-10.84, 2.47, 18.21], [-8.13, 4.9, 18.21], [-8.13, 0.01, 18.21], [-5.42, 7.36, 18.21], [-8.13, 6.1, 19.61], [-0.04, 1.26, 19.6], [-0.03, 7.42, 21.02], [-8.17, 9.75, 20.9], [-6.78, 3.69, 20.85], [-9.48, 3.71, 20.87], [-8.11, 7.3, 21.0], [-5.49, 9.8, 20.88], [-0.0, 4.94, 20.92], [-8.14, 2.45, 20.82], [-0.04, 1.19, 22.38], [-8.1, 6.11, 22.37], [-8.12, 2.45, 23.4], [-0.03, 4.98, 23.52], [-9.86, 0.02, 24.63], [-7.11, 9.26, 24.27], [-10.81, 2.58, 23.58], [-8.12, 4.95, 23.77], [-8.56, 0.09, 23.25], [-4.62, 7.31, 23.12], [-10.64, 2.36, 25.49], [-6.47, 2.43, 36.4], [-2.92, 4.67, 36.08], [-5.82, 4.74, 35.91], [-4.92, 0.42, 36.0], [-4.03, 7.06, 35.58], [-4.32, 2.77, 35.38], [-5.96, 6.51, 34.09], [-6.2, 2.25, 33.85], [-1.84, 5.71, 33.6], [-4.42, 4.55, 33.49], [-3.66, 1.36, 33.2], [-3.97, 6.97, 32.94], [-2.02, 7.47, 31.74], [-5.93, 6.51, 31.51], [-5.17, 3.37, 31.2], [-4.1, 8.75, 31.12], [-3.35, 5.63, 30.77], [-3.63, 1.34, 30.56], [-5.31, 5.23, 29.32], [-2.03, 7.57, 29.19], [-4.87, 7.65, 28.69], [-3.75, 3.31, 28.87], [-6.6, 3.26, 28.47], [-3.3, 5.77, 28.04], [-1.13, 6.23, 27.01], [-5.34, 5.2, 26.82], [-4.48, 2.03, 26.72], [-2.83, 7.87, 26.58], [-2.69, 4.8, 25.79], [-6.39, 3.2, 26.01], [-10.08, 5.71, 36.4], [-6.54, 7.95, 36.08], [-9.43, 8.02, 35.91], [-8.53, 3.69, 36.0], [-7.64, 0.5, 35.58], [-7.93, 6.04, 35.38], [-9.58, 9.79, 34.09], [-9.81, 5.53, 33.85], [-5.45, 8.98, 33.6], [-8.03, 7.82, 33.49], [-7.27, 4.64, 33.2], [-7.58, 0.42, 32.94], [-5.63, 0.91, 31.74], [-9.54, 9.79, 31.51], [-8.79, 6.65, 31.2], [-7.71, 2.19, 31.12], [-6.96, 8.88, 30.75], [-7.24, 4.65, 30.56], [-8.94, 8.44, 29.33], [-5.56, 0.83, 29.1], [-8.44, 1.1, 28.83], [-7.45, 6.38, 28.65], [-10.32, 6.47, 28.79], [-6.97, 8.88, 28.11], [-4.98, 9.3, 26.77], [-6.73, 7.53, 26.0], [-7.92, 5.03, 25.54], [-7.11, 0.88, 26.42], [-4.57, 8.71, 24.15], [-9.06, 6.75, 26.73], [-2.86, 8.99, 36.4], [-10.15, 1.39, 36.08], [-2.21, 1.47, 35.91], [-1.31, 6.97, 36.0], [-0.42, 3.78, 35.58], [-0.7, 9.32, 35.38], [-2.35, 3.24, 34.09], [-2.58, 8.81, 33.85], [-9.06, 2.43, 33.6], [-0.81, 1.27, 33.49], [-0.05, 7.91, 33.2], [-0.36, 3.7, 32.94], [-9.24, 4.19, 31.74], [-2.32, 3.23, 31.51], [-1.56, 0.09, 31.2], [-0.48, 5.47, 31.12], [-10.59, 2.3, 30.83], [-0.04, 7.96, 30.62], [-1.68, 1.97, 29.36], [-9.17, 3.98, 29.2], [-1.27, 4.4, 28.82], [-0.2, 9.76, 28.86], [-2.98, 0.18, 28.26], [-10.58, 2.31, 28.03], [-8.56, 2.85, 26.88], [-1.9, 2.35, 26.79], [-0.12, 7.69, 25.38], [-10.34, 4.51, 26.76], [-9.24, 9.18, 26.85], [-0.72, 0.13, 26.42]], "relaxed_positions_A": [[-5.42, 0.55, 6.8], [-2.71, 2.34, 7.39], [-5.42, 4.89, 7.36], [-4.05, 8.48, 7.33], [-1.37, 8.47, 7.33], [-5.42, 2.39, 7.26], [-2.71, 4.7, 7.4], [-2.71, 9.7, 7.51], [-0.0, 7.28, 7.5], [-2.71, 5.97, 8.67], [-10.84, 1.54, 8.97], [-5.42, 7.35, 10.05], [-2.71, 9.76, 10.08], [-1.36, 3.64, 10.05], [-4.06, 3.64, 10.05], [-2.71, 7.28, 10.0], [-0.0, 0.03, 10.1], [-5.42, 4.89, 10.09], [-2.71, 2.39, 10.06], [-10.84, 1.19, 11.49], [-2.71, 6.1, 11.4], [-2.71, 2.46, 12.79], [0.0, 4.92, 12.79], [-4.06, 8.6, 12.79], [-1.35, 8.6, 12.79], [-5.42, 2.47, 12.79], [-2.71, 4.9, 12.79], [-2.71, 0.01, 12.79], [0.0, 7.36, 12.79], [-2.71, 6.15, 14.15], [-5.42, 1.23, 14.15], [-5.42, 7.37, 15.5], [-2.71, 0.0, 15.5], [-1.35, 3.69, 15.5], [-4.06, 3.69, 15.5], [-2.71, 7.39, 15.5], [0.0, 9.82, 15.5], [-5.42, 4.93, 15.5], [-2.71, 2.44, 15.5], [-5.42, 1.23, 16.86], [-2.71, 6.15, 16.86], [-2.71, 2.46, 18.21], [-5.42, 4.92, 18.21], [-4.06, 8.6, 18.21], [-1.35, 8.6, 18.21], [-5.42, 2.47, 18.21], [-2.71, 4.9, 18.21], [-2.71, 0.01, 18.21], [0.0, 7.36, 18.21], [-2.66, 6.04, 19.66], [-5.44, 1.19, 19.52], [-5.36, 7.35, 20.88], [-2.69, 9.73, 20.81], [-1.35, 3.68, 20.87], [-4.05, 3.67, 20.87], [-2.6, 7.24, 21.04], [-0.05, 0.0, 20.95], [-5.41, 4.89, 20.88], [-2.69, 2.43, 20.85], [-5.42, 1.24, 22.14], [-2.69, 6.18, 22.59], [-2.72, 2.43, 23.44], [-5.32, 5.04, 23.52], [-3.06, 0.41, 25.92], [-1.41, 9.55, 24.14], [-5.33, 2.57, 23.37], [-2.72, 4.89, 24.04], [-3.07, 9.78, 23.18], [-0.35, 7.24, 23.51], [-5.4, 1.26, 24.81], [-0.0, 0.55, 6.8], [-8.13, 2.34, 7.39], [-10.84, 4.89, 7.36], [-9.47, 8.48, 7.33], [-6.79, 8.47, 7.33], [-0.0, 2.39, 7.26], [-8.13, 4.7, 7.4], [-8.13, 9.7, 7.51], [-5.42, 7.28, 7.5], [-8.13, 5.97, 8.67], [-5.42, 1.54, 8.97], [-0.0, 7.35, 10.05], [-8.13, 9.76, 10.08], [-6.77, 3.64, 10.05], [-9.48, 3.64, 10.05], [-8.12, 7.28, 10.0], [-5.42, 0.03, 10.1], [-10.84, 4.89, 10.09], [-8.13, 2.39, 10.06], [-5.42, 1.19, 11.49], [-8.13, 6.1, 11.4], [-8.13, 2.46, 12.79], [-5.42, 4.92, 12.79], [-9.48, 8.6, 12.79], [-6.77, 8.6, 12.79], [-10.84, 2.47, 12.79], [-8.13, 4.9, 12.79], [-8.13, 0.01, 12.79], [-5.42, 7.36, 12.79], [-8.13, 6.15, 14.15], [0.0, 1.23, 14.15], [0.0, 7.37, 15.5], [-8.13, 0.0, 15.5], [-6.77, 3.69, 15.5], [-9.48, 3.69, 15.5], [-8.13, 7.39, 15.5], [-5.42, 9.82, 15.5], [-10.84, 4.93, 15.5], [-8.13, 2.44, 15.5], [0.0, 1.23, 16.86], [-8.13, 6.15, 16.86], [-8.13, 2.46, 18.21], [0.0, 4.92, 18.21], [-9.48, 8.6, 18.21], [-6.77, 8.6, 18.21], [-10.84, 2.47, 18.21], [-8.13, 4.9, 18.21], [-8.13, 0.01, 18.21], [-5.42, 7.36, 18.21], [-8.13, 6.08, 19.62], [-0.01, 1.26, 19.61], [-0.03, 7.39, 21.07], [-8.14, 9.72, 20.92], [-6.77, 3.65, 20.86], [-9.47, 3.66, 20.85], [-8.1, 7.27, 21.02], [-5.47, 9.77, 20.87], [0.02, 4.9, 20.89], [-8.13, 2.41, 20.83], [-0.02, 1.14, 22.39], [-8.1, 6.05, 22.36], [-8.08, 2.4, 23.41], [0.0, 4.87, 23.47], [-9.76, -0.08, 24.65], [-7.06, 9.25, 24.52], [-10.76, 2.49, 23.6], [-8.11, 4.88, 23.76], [-8.39, 0.01, 23.32], [-4.74, 7.36, 23.21], [-10.68, 2.19, 25.52], [-6.45, 2.55, 36.53], [-2.91, 4.79, 36.22], [-5.8, 4.86, 36.04], [-4.9, 0.54, 36.13], [-4.01, 7.18, 35.71], [-4.3, 2.89, 35.52], [-5.95, 6.63, 34.23], [-6.18, 2.37, 33.99], [-1.82, 5.83, 33.74], [-4.41, 4.67, 33.63], [-3.65, 1.48, 33.33], [-3.95, 7.09, 33.07], [-2.0, 7.59, 31.87], [-5.91, 6.63, 31.64], [-5.16, 3.49, 31.34], [-4.08, 8.87, 31.26], [-3.36, 5.75, 30.87], [-3.62, 1.47, 30.7], [-5.31, 5.36, 29.39], [-2.02, 7.64, 29.29], [-4.86, 7.78, 28.67], [-3.73, 3.41, 28.97], [-6.63, 3.35, 28.57], [-3.27, 5.85, 28.11], [-1.08, 6.35, 27.05], [-5.33, 5.23, 26.87], [-4.51, 2.1, 26.86], [-2.83, 7.95, 26.63], [-2.63, 4.88, 25.82], [-6.43, 3.23, 26.08], [-10.06, 5.83, 36.53], [-6.52, 8.07, 36.22], [-9.42, 8.14, 36.04], [-8.51, 3.81, 36.13], [-7.62, 0.62, 35.71], [-7.91, 6.16, 35.52], [-9.56, 9.91, 34.23], [-9.79, 5.65, 33.99], [-5.43, 9.1, 33.74], [-8.02, 7.94, 33.63], [-7.26, 4.76, 33.33], [-7.56, 0.54, 33.07], [-5.61, 1.03, 31.87], [-9.52, 9.91, 31.64], [-8.77, 6.77, 31.34], [-7.69, 2.31, 31.26], [-6.95, 9.0, 30.9], [-7.23, 4.77, 30.66], [-8.91, 8.57, 29.52], [-5.59, 0.94, 29.26], [-8.46, 1.18, 28.94], [-7.52, 6.47, 28.73], [-10.31, 6.6, 28.86], [-6.96, 8.99, 28.22], [-5.18, 9.11, 26.35], [-6.97, 7.41, 26.21], [-7.99, 4.98, 25.53], [-7.15, 0.94, 26.53], [-4.34, 8.84, 23.98], [-9.34, 6.58, 26.63], [-2.84, 9.11, 36.53], [-10.13, 1.51, 36.22], [-2.19, 1.59, 36.04], [-1.29, 7.09, 36.13], [-0.4, 3.9, 35.71], [-0.69, 9.44, 35.52], [-2.33, 3.36, 34.23], [-2.57, 8.93, 33.99], [-9.04, 2.55, 33.74], [-0.79, 1.39, 33.63], [-0.03, 8.03, 33.33], [-0.34, 3.82, 33.07], [-9.22, 4.31, 31.87], [-2.3, 3.35, 31.64], [-1.54, 0.21, 31.34], [-0.47, 5.59, 31.26], [-10.57, 2.43, 30.93], [-0.03, 8.07, 30.74], [-1.67, 2.05, 29.51], [-9.19, 4.13, 29.26], [-1.25, 4.49, 28.94], [-0.23, 9.81, 28.88], [-3.04, 0.24, 28.46], [-10.58, 2.36, 28.15], [-8.6, 2.91, 26.95], [-1.9, 2.39, 26.91], [-0.25, 7.67, 25.18], [-10.55, 4.38, 26.71], [-9.26, 9.02, 26.99], [-0.71, 0.02, 26.43]], "largest_force_eV_per_A": 0.042}, "notes_on_the_results": {"warnings": ["SrCu₂O₂'s bare levels, and so the dipole, are those of its partly filled plane, and may be far from a real surface's. So may the line-up, where the crystals hardly bond.", "The joined cell has rearranged, moving an atom of Cu in SrCu₂O₂ by 3.0 Å and an atom of Al in CuAl₂ by 3.2 Å, and another search could end elsewhere.", "The crystals have begun to react or mix, and the values include that. These atoms have lost at least half of their shortest bonds to their own crystal, and are bonded to the other: 3 Cu of SrCu₂O₂ (from O to Al), 1 Cu of SrCu₂O₂ (from O to Cu), 3 O of SrCu₂O₂ (from Cu to Al) and 1 Al of CuAl₂ (from Al to O)."]}, "run_times": ["structure search with the learned potential PET-MAD and D3 (230 atoms): 781 s on 16 vCPUs (AMD EPYC).", "r²SCAN+rVV10 potentials and edges of a bulk crystal in our DFT code (10 atoms): 8 s on 16 vCPUs (Intel Xeon).", "HSE06 band edges of a bulk crystal in our DFT code (10 atoms): 11 s on 16 vCPUs (AMD EPYC).", "r²SCAN+rVV10 relaxation of a slab in our DFT code, 3 runs (90 to 230 atoms): 75 to 785 s each on 16 vCPUs (AMD EPYC).", "r²SCAN+rVV10 single point of a slab in our DFT code (230 atoms): 456 s on 60 vCPUs (AMD EPYC).", "r²SCAN+rVV10 single point of a slab in our DFT code, 2 runs (90 to 140 atoms): 90 to 331 s each on 16 vCPUs (AMD EPYC)."]}